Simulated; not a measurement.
{"series": "Ordered monolayers: R = biphenyl-4-yl; bare RuAl(110); 3.19 molecules per nm²", "what_changes": "the head", "about": "These values are gathered from the members' own records, and the series may have further members that aren't given here. A pair of members is compared in the methods that have both. The methods disagree on it if two put it in opposite orders, each by more than any stated margin, and it's otherwise too close to tell if one is within that margin. Signs are counted likewise. A percentage is null where the mean size is within the margin. Agreement between methods doesn't show that they're right.", "quantities": [{"quantity": "the energy of the equation, per molecule, in eV", "methods_and_checks": ["Plane-wave PAW DFT in VASP 6.6.1, at 0 K with no vibrations. rev-vdW-DF2 relaxed the structures, and r²SCAN+rVV10, optB88-vdW and BEEF-vdW are single points on those. These calculations missed our marks against measured monolayers, as their changes of work function are off by 69 to 87%, mostly too negative, and their energies are unchecked. A second, harder search of 55 random layers found a packing over 0.1 eV lower for 3 of them, by up to 0.3 eV (16%). It moved their changes of work function, which depend strongly on the packing, by about 0.14 eV (12%) on average, and by up to 1.6 eV."], "members": [{"member": "R–COOH → RCOO* + ½ H₂", "note": "A carboxylate has bent over, and binds through its carbon too. Its dipole is unlike the upright form's.", "rev-vdW-DF2": -1.87, "r²SCAN+rVV10": -1.95, "optB88-vdW": -2.18, "BEEF-vdW": -1.33}, {"member": "R–PO(OH)₂ → RPO₃H* + ½ H₂", "rev-vdW-DF2": -2.57, "r²SCAN+rVV10": -2.71, "optB88-vdW": -2.94, "BEEF-vdW": -2.05}, {"member": "R–SH → RS* + ½ H₂", "note": "A ring has leant over, and binds the metal through its own carbons, so its values are unlike an upright layer's, which in BEEF-vdW is often the lower.", "rev-vdW-DF2": -2.86, "r²SCAN+rVV10": -3.01, "optB88-vdW": -2.92, "BEEF-vdW": -2.04}], "agreement": {"margin": 0.1, "all methods": {"on_each_member's_sign": {"agree": 3, "disagree": 0}, "on_each_pair's_order": {"agree": 2, "disagree": 0, "too_close_to_tell": 1}}, "r²SCAN+rVV10 against rev-vdW-DF2": {"on_each_member's_sign": {"agree": 3, "disagree": 0}, "on_each_pair's_order": {"agree": 3, "disagree": 0}, "mean_difference": -0.123, "mean_absolute_difference_as_percent_of_the_mean_size": 5.1, "mean_absolute_difference_in_changes_between_members_as_percent_of_their_mean_size": 7.1}, "optB88-vdW against rev-vdW-DF2": {"on_each_member's_sign": {"agree": 3, "disagree": 0}, "on_each_pair's_order": {"agree": 2, "disagree": 0, "too_close_to_tell": 1}, "mean_difference": -0.247, "mean_absolute_difference_as_percent_of_the_mean_size": 10.1, "mean_absolute_difference_in_changes_between_members_as_percent_of_their_mean_size": 31.3}, "BEEF-vdW against rev-vdW-DF2": {"on_each_member's_sign": {"agree": 3, "disagree": 0}, "on_each_pair's_order": {"agree": 2, "disagree": 0, "too_close_to_tell": 1}, "mean_difference": 0.627, "mean_absolute_difference_as_percent_of_the_mean_size": 25.8, "mean_absolute_difference_in_changes_between_members_as_percent_of_their_mean_size": 30.3}}}, {"quantity": "the change of work function, in eV", "methods_and_checks": ["Plane-wave PAW DFT in VASP 6.6.1, at 0 K with no vibrations. rev-vdW-DF2 relaxed the structures, and r²SCAN+rVV10, optB88-vdW and BEEF-vdW are single points on those. These calculations missed our marks against measured monolayers, as their changes of work function are off by 69 to 87%, mostly too negative, and their energies are unchecked. A second, harder search of 55 random layers found a packing over 0.1 eV lower for 3 of them, by up to 0.3 eV (16%). It moved their changes of work function, which depend strongly on the packing, by about 0.14 eV (12%) on average, and by up to 1.6 eV."], "members": [{"member": "R–COOH → RCOO* + ½ H₂", "note": "A carboxylate has bent over, and binds through its carbon too. Its dipole is unlike the upright form's.", "rev-vdW-DF2": -0.99, "r²SCAN+rVV10": -1.04, "optB88-vdW": -0.95, "BEEF-vdW": -0.89}, {"member": "R–PO(OH)₂ → RPO₃H* + ½ H₂", "rev-vdW-DF2": -1.68, "r²SCAN+rVV10": -1.75, "optB88-vdW": -1.65, "BEEF-vdW": -1.59}, {"member": "R–SH → RS* + ½ H₂", "note": "A ring has leant over, and binds the metal through its own carbons, so its values are unlike an upright layer's, which in BEEF-vdW is often the lower.", "rev-vdW-DF2": -1.15, "r²SCAN+rVV10": -1.17, "optB88-vdW": -1.11, "BEEF-vdW": -1.03}], "agreement": {"margin": 0.3, "all methods": {"on_each_member's_sign": {"agree": 3, "disagree": 0}, "on_each_pair's_order": {"agree": 2, "disagree": 0, "too_close_to_tell": 1}}, "r²SCAN+rVV10 against rev-vdW-DF2": {"on_each_member's_sign": {"agree": 3, "disagree": 0}, "on_each_pair's_order": {"agree": 2, "disagree": 0, "too_close_to_tell": 1}, "mean_difference": -0.0467, "mean_absolute_difference_as_percent_of_the_mean_size": 3.7, "mean_absolute_difference_in_changes_between_members_as_percent_of_their_mean_size": 7.2}, "optB88-vdW against rev-vdW-DF2": {"on_each_member's_sign": {"agree": 3, "disagree": 0}, "on_each_pair's_order": {"agree": 2, "disagree": 0, "too_close_to_tell": 1}, "mean_difference": 0.0367, "mean_absolute_difference_as_percent_of_the_mean_size": 2.9, "mean_absolute_difference_in_changes_between_members_as_percent_of_their_mean_size": 1.4}, "BEEF-vdW against rev-vdW-DF2": {"on_each_member's_sign": {"agree": 3, "disagree": 0}, "on_each_pair's_order": {"agree": 2, "disagree": 0, "too_close_to_tell": 1}, "mean_difference": 0.103, "mean_absolute_difference_as_percent_of_the_mean_size": 8.1, "mean_absolute_difference_in_changes_between_members_as_percent_of_their_mean_size": 4.3}}}]}